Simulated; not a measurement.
{"series": "Adsorption of HF on fluorinated crystalline oxides", "what_changes": "the oxide", "about": "These values are gathered from the members' own records, and the series may have further members that aren't given here. A pair of members is compared in the methods that have both. The methods disagree on it if two put it in opposite orders, each by more than any stated margin, and it's otherwise too close to tell if one is within that margin. Signs are counted likewise. A percentage is null where the mean size is within the margin. Agreement between methods doesn't show that they're right.", "quantities": [{"quantity": "adsorption energy, in eV", "methods_and_checks": ["Plane-wave PAW DFT, with one adsorbate in a periodic slab's cell. A learned potential proposed the poses, r²SCAN+rVV10 relaxed the best, and the other functionals took its lowest structure, which they relaxed again on metals and left as it was elsewhere, so another form may be lower in them. Each value is for the lowest structure found in which the adsorbate stays whole, counted from the clean slab and the free adsorbate, and is negative for binding. A member that reacted in every start, or in effect in its lowest structure, is missing. Reactions weren't searched for and no barrier was calculated, so a member with no remark on a lower product may be only metastable too. Members can also differ in their cell, as each one's coverage shows, and unlike surfaces in their slab's thickness and in how fully they're ended."], "members": [{"member": "fluorinated MgO(111), with 13.1 bridging F per nm²", "note": "1.1 per nm²; hydrogen-bonded; its class is unchecked against measurements", "r²SCAN+rVV10": -0.16, "rev-vdW-DF2": -0.12, "RPBE-D3": -0.15, "HSE06-D3": -0.16, "ωB97M-V": -0.13}, {"member": "fluorinated α-Al₂O₃(0001), with 15.3 bridging F per nm²", "note": "0.7 per nm²; hydrogen-bonded; its class is unchecked against measurements", "r²SCAN+rVV10": -0.16, "rev-vdW-DF2": -0.12, "RPBE-D3": -0.14, "HSE06-D3": -0.14, "ωB97M-V": -0.13}, {"member": "α-cristobalite SiO₂(101) with 4.9 F per nm²", "note": "0.6 per nm²; hydrogen-bonded; its class is unchecked against measurements", "r²SCAN+rVV10": -0.27, "rev-vdW-DF2": -0.19, "RPBE-D3": -0.16, "HSE06-D3": -0.17, "ωB97M-V": -0.22}, {"member": "fluorinated anatase TiO₂(101), with 5.2 terminal F and 5.2 bridging F per nm²", "note": "0.9 per nm²; hydrogen-bonded; its class is unchecked against measurements", "r²SCAN+rVV10": -0.26, "rev-vdW-DF2": -0.19, "RPBE-D3": -0.18, "HSE06-D3": -0.2, "ωB97M-V": -0.22}, {"member": "fluorinated wurtzite ZnO(10-10), with 11.9 F per nm²", "note": "0.7 per nm²; hydrogen-bonded; counted from a metastable form of the clean slab; the search also met a lower product of a reaction, at -1.30 eV in r²SCAN+rVV10; its class is unchecked against measurements", "r²SCAN+rVV10": -0.61, "rev-vdW-DF2": -0.41, "RPBE-D3": -0.33, "HSE06-D3": -0.43, "ωB97M-V": -0.53}, {"member": "fluorinated β-Ga₂O₃(010), with 2.9 terminal F and 8.7 bridging F per nm²", "note": "0.7 per nm²; F bonded to the surface's Ga at 1.95 Å, hydrogen-bonded; counted from a metastable form of the clean slab; its class is unchecked against measurements", "r²SCAN+rVV10": -1.37, "rev-vdW-DF2": -1.13, "RPBE-D3": -0.88, "HSE06-D3": -1.18, "ωB97M-V": -1.22}, {"member": "fluorinated rutile GeO₂(110), with 5.6 terminal F and 5.6 bridging F per nm²", "note": "0.9 per nm²; hydrogen-bonded; its class is unchecked against measurements", "r²SCAN+rVV10": -0.35, "rev-vdW-DF2": -0.26, "RPBE-D3": -0.22, "HSE06-D3": -0.27, "ωB97M-V": -0.31}, {"member": "fluorinated bixbyite Y₂O₃(111), with 3.1 bridging F per nm²", "note": "0.5 per nm²; F bonded to the surface's Y at 2.35 Å, hydrogen-bonded; the search also met a lower product of a reaction, at -2.40 eV in r²SCAN+rVV10; its class is unchecked against measurements", "r²SCAN+rVV10": -1.13, "rev-vdW-DF2": -1.02, "RPBE-D3": -0.93, "HSE06-D3": -1.12, "ωB97M-V": -1.03}, {"member": "fluorinated monoclinic ZrO₂(-111), with 18.0 F per nm²", "note": "0.8 per nm²; F bonded to the surface's Zr at 2.28 Å, hydrogen-bonded; counted from a metastable form of the clean slab; its class is unchecked against measurements", "r²SCAN+rVV10": -0.78, "rev-vdW-DF2": -0.6, "RPBE-D3": -0.3, "HSE06-D3": -0.65, "ωB97M-V": -0.72}, {"member": "fluorinated bixbyite In₂O₃(111), with 3.4 bridging F per nm²", "note": "0.6 per nm²; F bonded to the surface's In at 2.11 Å, hydrogen-bonded, with 1 F–H bond much stretched, with 1 In–F bond of the slab opened; the search also met a lower product of a reaction, at -1.22 eV in r²SCAN+rVV10; its class is unchecked against measurements; its own record has a doubt", "r²SCAN+rVV10": -1.16, "rev-vdW-DF2": -0.93, "RPBE-D3": -0.73, "HSE06-D3": -1.09, "ωB97M-V": -1.04}, {"member": "fluorinated rutile SnO₂(110), with 4.7 terminal F and 4.7 bridging F per nm²", "note": "0.8 per nm²; hydrogen-bonded; its class is unchecked against measurements", "r²SCAN+rVV10": -0.48, "rev-vdW-DF2": -0.34, "RPBE-D3": -0.25, "HSE06-D3": -0.37, "ωB97M-V": -0.43}, {"member": "fluorinated hexagonal La₂O₃(0001), with 15.0 F per nm²", "note": "0.8 per nm²; F bonded to the surface's La at 2.60 Å, hydrogen-bonded; counted from a metastable form of the clean slab; its class is unchecked against measurements", "r²SCAN+rVV10": -0.67, "rev-vdW-DF2": -0.55, "RPBE-D3": -0.4, "HSE06-D3": -0.58, "ωB97M-V": -0.59}, {"member": "fluorinated monoclinic HfO₂(-111), with 18.3 F per nm²", "note": "0.8 per nm²; F bonded to the surface's Hf at 2.25 Å, hydrogen-bonded, with 1 Hf–F bond of the slab opened; counted from a metastable form of the clean slab; its class is unchecked against measurements", "r²SCAN+rVV10": -0.82, "rev-vdW-DF2": -0.62, "RPBE-D3": -0.36, "HSE06-D3": -0.71, "ωB97M-V": -0.73}], "agreement": {"margin": 0.05, "all methods": {"on_each_member's_sign": {"agree": 13, "disagree": 0}, "on_each_pair's_order": {"agree": 62, "disagree": 1, "too_close_to_tell": 15}}, "rev-vdW-DF2 against r²SCAN+rVV10": {"on_each_member's_sign": {"agree": 13, "disagree": 0}, "on_each_pair's_order": {"agree": 73, "disagree": 0, "too_close_to_tell": 5}, "mean_difference": 0.134, "mean_absolute_difference_as_percent_of_the_mean_size": 21.2, "mean_absolute_difference_in_changes_between_members_as_percent_of_their_mean_size": 17.6}, "RPBE-D3 against r²SCAN+rVV10": {"on_each_member's_sign": {"agree": 13, "disagree": 0}, "on_each_pair's_order": {"agree": 62, "disagree": 1, "too_close_to_tell": 15}, "mean_difference": 0.245, "mean_absolute_difference_as_percent_of_the_mean_size": 38.8, "mean_absolute_difference_in_changes_between_members_as_percent_of_their_mean_size": 43.5}, "HSE06-D3 against r²SCAN+rVV10": {"on_each_member's_sign": {"agree": 13, "disagree": 0}, "on_each_pair's_order": {"agree": 71, "disagree": 0, "too_close_to_tell": 7}, "mean_difference": 0.0885, "mean_absolute_difference_as_percent_of_the_mean_size": 14.0, "mean_absolute_difference_in_changes_between_members_as_percent_of_their_mean_size": 14.5}, "ωB97M-V against r²SCAN+rVV10": {"on_each_member's_sign": {"agree": 13, "disagree": 0}, "on_each_pair's_order": {"agree": 74, "disagree": 0, "too_close_to_tell": 4}, "mean_difference": 0.0708, "mean_absolute_difference_as_percent_of_the_mean_size": 11.2, "mean_absolute_difference_in_changes_between_members_as_percent_of_their_mean_size": 8.9}}}]}